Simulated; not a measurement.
{"property": "local vibrational modes of a defect", "host": "orthorhombic Si₂N₂O", "formula": "Si2N2O", "defect": "Al on a site of Si paired with C on a site of N", "symbol": "Al_Si–C_N", "charge": "0", "space_group_of_the_host": "Cmc2_1", "series": ["Local modes of C on a site of N paired with another defect, in orthorhombic Si₂N₂O", "Local modes of Al_Si–C_N in orthorhombic Si₂N₂O, by charge", "Local modes of Al_Si–C_N(0) across hosts"], "method": "Every value is calculated by DFT, and not measured, in the plane-wave PAW program VASP 6.6.1, and is in the meta-GGA r²SCAN unless it's under another method's name. The cell has 80 sites, on the lattice of r²SCAN in our DFT code, with one mean-value k-point, a cutoff of 500 eV and the PAW files Al, C_GW_new, N_GW_new, O_GW_new and Si. Each run began with a rough one in PBEsol. The form and spin that it starts from were the lowest at this charge in HSE06, in a search of many sites, shapes and spins in our DFT code, on an earlier build, in which this charge is stable for some Fermi levels. That leaves out states whose carrier spreads into the host's bands. Such a search misses a lower form in about 4% of cases. r²SCAN relaxed that start, and moved the light atom (C#1) by ±0.02 Å along three axes. The other force constants began as the perfect supercell's in r²SCAN, with guessed springs for new bonds. Those that a local mode needs were then calculated, by further moves along it, until at least 95% of it lay along calculated moves. That analysis is by our own code. To compare methods, the screened hybrid HSE06 and the GGAs PBEsol and RPBE were each set to relax the defect in that cell, and to move it there along the highest of those modes, up to three (only the highest of a degenerate set), allowing for a small change in their shape. All keep that one lattice. Each method's own would change its values. There is no dispersion term, spin–orbit coupling, temperature or zero-point expansion of the lattice.", "lab_check": "For modes of heavier atoms, r²SCAN passed a check against 45 measured lines in semiconductors, with none in an oxide. It found no mode for one. Its harmonic values of the rest were 2.0% off on average and 9% at worst, and its changes between defects in one host were 8% off, with the right sign in 269 of the 270 that were over 3%. HSE06 was about 2% off, and PBEsol and RPBE 3 to 4% too low. Over both H and heavier atoms, 45 isotope shifts were 4.6% off. Most of the measured lines were read in abstracts, reviews and tables, and no mode in a gap of the host's bands was among them.", "known_error": "In 95 defects in oxides, nitrides and other crystals with wide gaps, a cell of about twice this size changed local modes by 0.5% on average and 2.6% at most, but for one that relaxed otherwise. A 2×2×2 k-mesh changed those of about 120 defects by 0.2% on average and 3% at most. Harder PAW files at 950 eV changed 115 defects' modes by 0.5% on average and 7% at most. Moving every atom changed three defects' by at most 0.2%. A mode near a band's edge can count as local in one cell and not in another, and one can be missed if it's weakly localised, above all in a gap, or if it lies mostly on a displaced neighbour. Under 1,000 cm⁻¹ HSE06's values, which come from its forces, are now and then rough. ", "definitions": "A local mode here lies outside the perfect crystal's phonon bands (over 1% above their top, or in a gap and 2.5% clear of them), and has at least 30% of its kinetic energy on the light atoms and their neighbours. The defect's other atoms may have modes of their own, which are given apart, and only where they were calculated and lie over 2% above the bands. The point group is that of the atoms within about 3 Å of the defect, to 0.05 Å. Modes that it makes degenerate are given as one, at their mean, since the cell's shape and its k-points can split them, and can lower the point group too. Wavenumbers are harmonic unless they're called anharmonic, and are for each element's commonest isotope. Whether a mode shows in infrared absorption or Raman scattering isn't calculated. A light atom's force constants and own wavenumbers are with every other atom held, along its three principal axes, and aren't lines of a spectrum. Its quartiles are those of the wavenumbers among which its kinetic energy along that axis is shared once all atoms move. Inside the host's bands these are rough, since they rest mostly on the perfect crystal's force constants, and are no sharp lines. A small v is a vacancy.", "structure_in_r²SCAN": {"shape": "One Al lies on a 4-fold site of Si, with 1 O at 1.69 Å, 2 N at 1.82 to 1.83 Å and 1 C at 1.96 Å. One C lies on a 3-fold site of N, with 2 Si at 1.82 Å and 1 Al at 1.96 Å. Those two atoms are 1.96 Å apart.", "point_group": "C1", "atoms_Å": {"C#1": "0.000 0.000 0.000", "Si#2": "-0.962 -1.298 -0.829", "Si#3": "0.388 -0.151 1.770", "Al#4": "0.529 1.679 -0.857"}, "largest_force_left_eV/Å": 0.007}, "electrons_in_r²SCAN": {"net_spin_μB": 0, "least_gap_within_one_spin_at_the_k_point_eV": 0.7, "energies_of_other_net_spins_above_it_unrelaxed_eV": {"2 μB": 0.29}}, "top_of_the_host's_phonon_bands_in_r²SCAN": "1209 cm⁻¹, from the force constants of a perfect cell of 160 sites. Those lack the long-range field of the longest longitudinal optical waves, which may lie higher, or in a gap. Without that field a gap among the optical bands can also close, and a mode in it then isn't listed.", "local_modes": [{"r²SCAN_wavenumber_cm⁻¹": 848, "degeneracy": 1, "lies": "in the gap between the host's phonon bands, from 768 to 890 cm⁻¹", "shares_of_its_kinetic_energy": {"C#1": 0.66, "Al#4": 0.08, "Si#3": 0.07, "Si#2": 0.04}, "moves_for_a_longest_of_1": {"C#1": "-0.29 -0.79 0.54", "Si#2": "0.10 0.13 0.03", "Si#3": "-0.01 0.08 -0.20", "Al#4": "0.09 0.16 -0.15"}, "changes_of_bonds_with_those_moves": {"C#1–Si#2": -0.63, "C#1–Si#3": -0.74, "C#1–Al#4": 1.22}, "isotopes_in_r²SCAN": [{"change": "¹³C in place of ¹²C at C#1", "wavenumber_cm⁻¹": 825, "shift_cm⁻¹": -22.5}], "by_method_cm⁻¹": {"r²SCAN": 848, "HSE06": 833, "PBEsol": 845, "RPBE": 845}, "methods'_range_as_%_of_their_mean": 1.7}], "light_atoms_in_r²SCAN": [{"atom": "C#1", "neighbours_Å": {"Si#2": 1.815, "Si#3": 1.818, "Al#4": 1.958}, "principal_axes": [{"axis": "0.43 0.41 0.81", "force_constant_eV/Å²": 34.3, "own_wavenumber_cm⁻¹": 882, "quartiles_cm⁻¹": [940, 970, 980]}, {"axis": "0.28 0.79 -0.55", "force_constant_eV/Å²": 26.7, "own_wavenumber_cm⁻¹": 778, "quartiles_cm⁻¹": [850, 850, 850]}, {"axis": "0.86 -0.46 -0.22", "force_constant_eV/Å²": 8.68, "own_wavenumber_cm⁻¹": 444, "quartiles_cm⁻¹": [420, 450, 470]}]}], "bonds_by_method_Å": {"mean from C#1 to Si#2 and Si#3": {"r²SCAN": 1.817, "HSE06": 1.832, "PBEsol": 1.812, "RPBE": 1.818}}, "host_crystal": {"primitive_cell_Å": ["0.0000 0.0000 4.8559", "4.4423 2.7505 0.0000", "-4.4423 2.7505 0.0000"], "supercell_matrices": {"80 sites": [[0, 2, 0], [1, -1, -2], [-2, 1, 0]]}}, "run_times": ["r²SCAN relaxation, force constants and local modes, in VASP, in the small cell (80 atoms): 1,456 s on 16 vCPUs (AMD EPYC).", "HSE06 relaxation and displacements, in VASP, in the small cell (80 atoms): 1,047 s on 32 vCPUs (AMD EPYC).", "PBEsol relaxation and displacements, in VASP, in the small cell (80 atoms): 245 s on 16 vCPUs (Intel Xeon).", "RPBE relaxation and displacements, in VASP, in the small cell (80 atoms): 346 s on 16 vCPUs (Intel Xeon).", "r²SCAN single point at another spin, in VASP, in the small cell (80 atoms): 83 s on 16 vCPUs (Intel Xeon)."]}